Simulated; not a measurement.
{"property": "how strain changes a point defect's energies", "host": "polar orthorhombic HfO2", "formula": "HfO2", "defect": "Y on a site of Hf paired with a vacancy of O", "symbol": "Y_Hf–v_O", "method": "Plane-wave PAW DFT, in a supercell of 144 sites with one k-point away from Γ, Gaussian smearing of 0.01 eV and no symmetry, at 0 K and without vibrations, dispersion or spin–orbit coupling. Each charge starts from its own lowest site, structure and spin, which a search of many sites, rebonded shapes and random moves had found in r²SCAN and HSE06, without strain and with an older build. HSE06 relaxed the atoms to 0.005 eV/Å without strain, and to 0.01 at each strain of the series. DD-r²SCAN and r²SCAN each moved the atoms again, without strain. Each method has its own lattice and elastic constants, and its cutoff's middle is 510 eV in HSE06, 570 eV in DD-r²SCAN and 570 eV in r²SCAN. DD-r²SCAN is a dielectric-dependent global hybrid on r²SCAN, whose 21.2% of exact exchange is the inverse of r²SCAN's optical permittivity. Each relaxed cell was searched for lower electronic states, with an open shell's net spin held. A strained one starts from the unstrained structure and magnetic order, so another form may come lower under strain. Dipoles come from the stress less the perfect supercell's, averaged over the defect's own symmetry. Charged formation energies have Kumagai and Oba's correction, with r²SCAN's static permittivity and its slope in the strain. Their dipoles take the band edge's own slope, in place of the program's estimated offset.", "known_error": "Against measurements, and as a share of their mean size, HSE06 missed the volumes of 12 dopants in Si, Ge, GaAs and diamond by 20% on average, the pressure shifts of 16 levels in Si, Ge, GaAs and InP by 19%, and the traceless dipoles of 6 defects in Si and diamond by 26%, with every clear sign right. Most of those levels' shifts are largely the band's own. No other host was checked, and so no oxide or nitride.", "definitions": "Strain and stress are positive in tension. The conventional cell's a lies along x and its b in the plane of x and y, and tensors are listed as xx, yy, zz, yz, xz and xy. The elastic dipole is minus the formation energy's slope in the strain, with the atoms' chemical potentials fixed. The relaxation volume is that energy's slope in the pressure, where 1 Å³ is 6.24 meV/GPa. It's the crystal's change of volume at a fixed number of sites. An atom's listed neighbours are only its nearest, and may leave out bonds that are over about a tenth longer. So these volumes and the series leave out the new site that a vacancy's atom may take elsewhere, which its formation volume and enthalpy would include. A charged defect's values depend on where its electrons go, and have the Fermi level tied to the valence band's top unless they name the conduction band. Where a strain splits either edge, dipoles and slopes take its mean, while the series takes the highest valence state and the lowest conduction one. Under biaxial strain the crystal is a film on the named plane with a free face, and under uniaxial stress a bar along the named direction with free sides, both by linear elasticity. The values hold only for the printed form and its copies under the host's symmetry. Any form on an unlike site or along an unlike bond wasn't strained, though it can lie close in energy and have slopes of the other sign.", "notes": ["By the search it can also take the charge -3 and +2, at which it wasn't strained.", "All the methods share a supercell and k-point that needn't have the host's symmetry. Where an unpaired electron has nearly equal orbitals to choose from, that can pick one or turn the dipole."], "host_crystal": {"space_group": "Pca2_1", "a_b_c_Å": {"HSE06": [5.245, 5.034, 5.061], "DD-r²SCAN": [5.226, 5.017, 5.043], "r²SCAN": [5.246, 5.03, 5.059]}, "volume_per_atom_Å3": {"HSE06": 11.14, "DD-r²SCAN": 11.02, "r²SCAN": 11.12}, "bulk_modulus_GPa": {"HSE06": 222, "DD-r²SCAN": 235, "r²SCAN": 223}, "elastic_constants_in_HSE06_GPa": {"C11": 384, "C12": 146, "C13": 108, "C22": 425, "C23": 134, "C33": 416, "C44": 100, "C55": 93, "C66": 137}, "band_gap_eV": {"HSE06": 6.09, "DD-r²SCAN": 6.9, "r²SCAN": 4.94}, "gap_under_pressure_meV_per_GPa": {"HSE06": 8.8, "DD-r²SCAN": 11.3, "r²SCAN": 11.1}, "dipole_to_add_per_unit_charge_for_the_conduction_band_in_HSE06_eV": [-0.1, 2.9, 3.4, 0.0, 0.0, 0.0]}, "states": [{"charge": 1, "net_spin_μB": 0, "structure_in_HSE06": {"point_group_within_0.1_Å": "1", "in_words": "One Y has 6 O at 2.17 to 2.31 Å, and lies on a site of Hf, which in the perfect crystal has 7 neighbours at a mean 2.15 Å. A site of O, which in the perfect crystal has 3 neighbours at a mean 2.10 Å, is empty, with 1 Y at 2.10 Å and 2 Hf at 2.36 to 2.37 Å from its middle. The host's other largest moves are O by 0.36 Å and O by 0.31 Å.", "nearest_atoms_Å": ["Y 0.43 -0.87 0.40", "O -1.01 -1.92 1.65", "O -1.13 2.86 -0.94", "O 2.10 0.29 -0.50", "O 1.69 -2.22 1.63", "O 1.04 0.21 2.26", "O 1.56 -2.25 -0.98", "O -1.16 -1.82 -0.99", "Hf 0.17 1.97 -2.41", "Hf -2.38 1.92 0.40", "O -1.49 0.75 1.88"]}, "Bader_charges_and_volumes_in_HSE06": "Y +2.25 e and 12.7 Å³; the perfect host's Hf +2.78 e and 9.7 Å³; the perfect host's O -1.39 e and 11.9 Å³", "elastic_dipole_eV": {"HSE06": [6.5, 4.8, 10.1, -1.8, -0.2, -1.2], "DD-r²SCAN": [6.9, 5.0, 10.5, -1.8, -0.2, -1.2], "r²SCAN": [6.9, 4.9, 10.1, -1.8, -0.3, -1.0]}, "relaxation_volume_Å3": {"HSE06": 5.3, "DD-r²SCAN": 5.2, "r²SCAN": 5.3}, "relaxation_volume_with_the_Fermi_level_at_the_conduction_band_Å3": {"HSE06": 6.7, "DD-r²SCAN": 7.0, "r²SCAN": 7.1}, "slopes_of_the_formation_energy": {"meV_per_%_of_biaxial_strain": {"(0 0 1)": {"HSE06": -54, "DD-r²SCAN": -56, "r²SCAN": -57}}, "meV_per_%_of_strain_under_uniaxial_stress": {"[1 0 0]": {"HSE06": -34, "DD-r²SCAN": -36, "r²SCAN": -37}}}}, {"charge": 0, "net_spin_μB": 1, "structure_in_HSE06": {"point_group_within_0.04_Å": "1", "in_words": "One Y has 6 O at 2.20 to 2.32 Å, and lies on a site of Hf, which in the perfect crystal has 7 neighbours at a mean 2.15 Å. A site of O, which in the perfect crystal has 3 neighbours at a mean 2.10 Å, is empty, with 1 Y at 1.99 Å and 2 Hf at 2.24 Å from its middle. The largest moments, in μB, are 0.26 on Hf, 0.21 on Y and 0.20 on Hf.", "nearest_atoms_Å": ["Y 0.41 -0.83 0.37", "O -1.00 -1.93 1.66", "O 2.21 0.21 -0.45", "Hf 0.14 1.87 -2.28", "Hf -2.25 1.87 0.37", "O 1.05 0.17 2.28", "O 1.57 -2.29 -0.96", "O -1.16 -1.90 -0.96", "O 1.71 -2.25 1.64"]}, "Bader_charges_and_volumes_in_HSE06": "Y +2.17 e and 13.0 Å³", "elastic_dipole_eV": {"HSE06": [4.4, 5.4, 7.5, -1.1, 0.2, 0.2], "DD-r²SCAN": [5.0, 5.8, 7.9, -0.9, 0.4, 0.3], "r²SCAN": [4.7, 5.5, 7.7, -1.0, 0.2, 0.3]}, "relaxation_volume_Å3": {"HSE06": 4.2, "DD-r²SCAN": 4.3, "r²SCAN": 4.3}, "slopes_of_the_formation_energy": {"meV_per_%_of_biaxial_strain": {"(0 0 1)": {"HSE06": -55, "DD-r²SCAN": -60, "r²SCAN": -57}}, "meV_per_%_of_strain_under_uniaxial_stress": {"[1 0 0]": {"HSE06": -16, "DD-r²SCAN": -18, "r²SCAN": -17}}}}, {"charge": -1, "net_spin_μB": 0, "structure_in_HSE06": {"point_group_within_0.1_Å": "1", "in_words": "One Y has 6 O at 2.16 to 2.32 Å, and lies on a site of Hf, which in the perfect crystal has 7 neighbours at a mean 2.15 Å. A site of O, which in the perfect crystal has 4 neighbours at a mean 2.18 Å, is empty, with 1 Y at 2.02 Å and 3 Hf at 2.13 to 2.25 Å from its middle.", "nearest_atoms_Å": ["Y 0.65 0.49 -0.60", "Hf 0.41 -1.87 1.84", "O -0.19 2.29 -1.46", "Hf -1.88 -1.88 -0.64", "Hf -2.23 0.48 1.86", "O 1.30 1.49 1.32", "O -0.91 -0.56 -1.93", "O 2.53 1.52 -1.43", "O 1.84 -0.95 -1.97", "O 1.99 -0.92 0.65"]}, "Bader_charges_and_volumes_in_HSE06": "Y +2.16 e and 12.4 Å³", "elastic_dipole_eV": {"HSE06": [4.2, 9.8, 6.7, -0.9, 0.8, -0.6], "DD-r²SCAN": [5.0, 10.6, 7.1, -1.0, 1.0, -0.6], "r²SCAN": [4.5, 9.9, 6.7, -0.9, 0.9, -0.7]}, "relaxation_volume_Å3": {"HSE06": 4.8, "DD-r²SCAN": 5.0, "r²SCAN": 4.9}, "relaxation_volume_with_the_Fermi_level_at_the_conduction_band_Å3": {"HSE06": 3.4, "DD-r²SCAN": 3.2, "r²SCAN": 3.2}, "slopes_of_the_formation_energy": {"meV_per_%_of_biaxial_strain": {"(0 0 1)": {"HSE06": -101, "DD-r²SCAN": -113, "r²SCAN": -104}}, "meV_per_%_of_strain_under_uniaxial_stress": {"[1 0 0]": {"HSE06": -2, "DD-r²SCAN": -6, "r²SCAN": -4}}}}], "levels": [{"transition": "(+1/0)", "above_the_valence_band_eV": {"HSE06": 3.89, "DD-r²SCAN": 4.24, "r²SCAN": 3.06}, "growth_of_its_distance_from_the_valence_band_meV_per_GPa": {"HSE06": -7, "DD-r²SCAN": -6, "r²SCAN": -6}, "growth_of_its_distance_from_the_conduction_band_meV_per_GPa": {"HSE06": 16, "DD-r²SCAN": 17, "r²SCAN": 17}}, {"transition": "(0/-1)", "notes": ["These charges' lowest forms are different centres, on unlike sites, along unlike axes or with their parts exchanged. So this level and its shifts hold only if the defect can move from one to the other."], "above_the_valence_band_eV": {"HSE06": 4.43, "DD-r²SCAN": 4.93, "r²SCAN": 3.66}, "growth_of_its_distance_from_the_valence_band_meV_per_GPa": {"HSE06": 4, "DD-r²SCAN": 5, "r²SCAN": 4}, "growth_of_its_distance_from_the_conduction_band_meV_per_GPa": {"HSE06": 5, "DD-r²SCAN": 6, "r²SCAN": 7}}], "agreement_of_the_methods": "Each of the defect's volumes and slopes has 3 methods. Of the 14 that aren't close to zero, they agree on every sign, and their range is a median 8% of the largest size. They agree on the order of the charges' volumes.", "series_in_HSE06": {"hydrostatic_pressure": {"volume_change_%": [-1.5, 0.0, 1.5], "pressure_GPa": [3.48, 0.0, -3.15], "band_gap_eV": [6.121, 6.085, 6.062], "charge_+1": {"change_in_formation_energy_meV": [105, 0, -111], "the_same_at_the_conduction_band_meV": [141, 0, -134], "mean_distance_from_Y_to_its_6_nearest_O_Å": [2.228, 2.237, 2.247], "mean_distance_from_an_empty_site_of_O_to_its_neighbours_Å": [2.258, 2.275, 2.293]}, "charge_0": {"change_in_formation_energy_meV": [85, 0, -87], "mean_distance_from_Y_to_its_6_nearest_O_Å": [2.258, 2.268, 2.278], "mean_distance_from_an_empty_site_of_O_to_its_neighbours_Å": [2.139, 2.156, 2.174]}, "charge_-1": {"change_in_formation_energy_meV": [100, 0, -100], "mean_distance_from_Y_to_its_6_nearest_O_Å": [2.265, 2.277, 2.29], "mean_distance_from_an_empty_site_of_O_to_its_neighbours_Å": [2.14, 2.156, 2.172]}, "(+1/0)_above_the_valence_band_eV": [3.867, 3.887, 3.91], "(0/-1)_between_different_centres_above_the_valence_band_eV": [4.443, 4.428, 4.415]}, "biaxial_strain_on_(0 0 1)": {"strain_%": [-2.0, -1.0, 0.0, 1.0, 2.0], "stress_GPa": [-10.51, -5.04, 0.0, 4.52, 8.34], "volume_change_per_unit_strain": 1.42, "band_gap_eV": [6.093, 6.098, 6.085, 6.081, 6.102], "rise_of_the_valence_top_beyond_its_mean_slope_meV": [17, -2, 0, -3, -18], "charge_+1": {"change_in_formation_energy_meV": [101, 46, 0, -59, -132], "the_same_at_the_conduction_band_meV": [109, 59, 0, -64, -116], "mean_distance_from_Y_to_its_6_nearest_O_Å": [2.221, 2.229, 2.237, 2.246, 2.256], "mean_distance_from_an_empty_site_of_O_to_its_neighbours_Å": [2.241, 2.258, 2.275, 2.292, 2.309]}, "charge_0": {"change_in_formation_energy_meV": [86, 50, 0, -58, -118], "mean_distance_from_Y_to_its_6_nearest_O_Å": [2.25, 2.259, 2.268, 2.278, 2.288], "mean_distance_from_an_empty_site_of_O_to_its_neighbours_Å": [2.126, 2.141, 2.156, 2.171, 2.185]}, "charge_-1": {"change_in_formation_energy_meV": [152, 96, 0, -105, -206], "mean_distance_from_Y_to_its_6_nearest_O_Å": [2.258, 2.267, 2.277, 2.288, 2.299], "mean_distance_from_an_empty_site_of_O_to_its_neighbours_Å": [2.123, 2.14, 2.156, 2.172, 2.189]}, "(+1/0)_above_the_valence_band_eV": [3.871, 3.89, 3.887, 3.888, 3.901], "(0/-1)_between_different_centres_above_the_valence_band_eV": [4.494, 4.475, 4.428, 4.381, 4.34]}, "uniaxial_stress_along_[1 0 0]": {"strain_%": [-1.0, 0.0, 1.0], "stress_GPa": [-3.36, 0.0, 3.11], "volume_change_per_unit_strain": 0.54, "band_gap_eV": [6.071, 6.085, 6.102], "charge_+1": {"change_in_formation_energy_meV": [31, 0, -37], "the_same_at_the_conduction_band_meV": [16, 0, -20], "mean_distance_from_Y_to_its_6_nearest_O_Å": [2.234, 2.237, 2.241], "mean_distance_from_an_empty_site_of_O_to_its_neighbours_Å": [2.267, 2.275, 2.283]}, "charge_0": {"change_in_formation_energy_meV": [14, 0, -16], "mean_distance_from_Y_to_its_6_nearest_O_Å": [2.264, 2.268, 2.272], "mean_distance_from_an_empty_site_of_O_to_its_neighbours_Å": [2.149, 2.156, 2.163]}, "charge_-1": {"change_in_formation_energy_meV": [0, 0, -4], "mean_distance_from_Y_to_its_6_nearest_O_Å": [2.273, 2.277, 2.281], "mean_distance_from_an_empty_site_of_O_to_its_neighbours_Å": [2.15, 2.156, 2.163]}, "(+1/0)_above_the_valence_band_eV": [3.87, 3.887, 3.907], "(0/-1)_between_different_centres_above_the_valence_band_eV": [4.415, 4.428, 4.441]}}, "run_times": ["HSE06 relaxation and search for lower states of the perfect supercell, in the DFT code (144 atoms): 43 s on one H200.", "HSE06 relaxation and search for lower states, in the DFT code, 3 runs (143 atoms): 42 to 50 s each on one H100.", "HSE06 relaxations and searches for lower states under strain of the perfect supercell, in the DFT code, 3 runs (144 atoms): 71 to 142 s each on one H200.", "HSE06 relaxations and searches for lower states under strain, in the DFT code, 3 runs (143 atoms): 281 to 333 s each on one H100.", "DD-r²SCAN relaxation and search for lower states of the perfect supercell, in the DFT code (144 atoms): 57 s on one H100.", "DD-r²SCAN relaxation and search for lower states, in the DFT code, 3 runs (143 atoms): 58 to 70 s each on one H100.", "r²SCAN relaxation and search for lower states of the perfect supercell, in the DFT code (144 atoms): 171 s on 16 vCPUs (AMD EPYC).", "r²SCAN relaxation and search for lower states, in the DFT code, 3 runs (143 atoms): 319 to 546 s each on 16 vCPUs (AMD EPYC 9755)."]}